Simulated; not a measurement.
{"formula": "HfNiC", "space_group": "P-62m", "property": "Bader charges", "method": {"name": "r²SCAN, with Bader's analysis of the density", "program": "our DFT code", "known_error": "In our tests on over 100 crystals, our DFT code's and VASP's mean charges of an element differed by 0.01 e in the median, and by about 0.3 e at most, in perchlorates, where our DFT code's match a calculation with all the electrons."}, "notes": ["Sites are numbered by element in the order of the structure's list, and are given only where an element's atoms differ by 0.05 e or more.", "A Bader charge is not an oxidation state: in a salt it's usually smaller, and in an alloy it also counts how the atoms share the space.", "Our own script averages the atoms' charges, and gives any maximum of the density on a bond between two like atoms of a non-metal or metalloid to those atoms.", "Electrons between the atoms, as in an electride, count as an atom's unless the density has a maximum there.", "The values leave out spin–orbit coupling."], "values": {"mean_charges_e": {"Hf": 1.81, "Ni": -0.17, "C": -1.64}, "charges_of_unlike_sites_e": {"C1": -1.4, "C2": -1.76}, "mean_basin_volumes_Å3": {"Hf": 11.3, "Ni": 10.9, "C": 11.2}}, "structure": {"cell": {"a": 5.928, "c": 3.287}, "sites": [["Hf", "3f", 0.4015, 0, 0], ["Ni", "3g", 0.748, 0, 0.5], ["C", "1a", 0, 0, 0], ["C", "2d", "1/3", "2/3", 0.5]], "relaxed_in": "r²SCAN", "starting_structure": "a guess, made by putting other elements into a known structure and scaling its cell"}, "ground_state": {"method": "r²SCAN", "program": "our DFT code", "energy_above_hull_meV_per_atom": 362, "magnetic_order": "none"}, "run_times": {"this_property": ["Our DFT code, r²SCAN single point with Bader charges (9 atoms, 1,215 k-points): 38 s on 4 vCPUs (AMD EPYC)."]}}